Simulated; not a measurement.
{"formula": "GeAsTe", "space_group": "Pnna", "property": "orbital make-up of the electronic states", "method": {"name": "r²SCAN+rVV10, with Löwdin's projections of the states", "program": "our DFT code", "known_error": "In our tests on 61 crystals, our DFT code and VASP agreed within 0.05 eV on a centre and 1 point on a share nine times in ten, but another choice of orbitals often changes a share by 10 to 60% of itself, and typically moves a centre by 0.1 eV, or by 0.3 for an early metal's d and 0.7 for a metal's p."}, "notes": ["Our DFT code projects the states on free atoms' orbitals, made orthogonal by Löwdin's method, and our own script averages over energy, so counts and shares are approximate.", "A shell's centre is the mean energy of the middle 80% of its filled states, over all its element's atoms, and its marks are the means around their 10% and 90% points. Its count includes its share of the bonds, so a formally empty shell has one too.", "Energies are from the valence-band top, and states are counted down to −17 eV. A shell may have gaps between its marks, so its centre is a mean and needn't be a level. Weight in a distant band can pull a mark far out, and the centre too.", "The shares of the highest filled and the lowest empty state are means over any states that are degenerate with them. Those within 0.3 eV can differ, since a flatter band nearby can outweigh that state.", "The rest of the states lies in shells that aren't named, such as most elements' outer s, or in no orbital, as between the atoms.", "These states are calculated without spin–orbit coupling, which would split Te 5p.", "The remaining notes are on the crystal's structure and ground state.", "Without spin–orbit coupling, a narrow gap in r²SCAN+rVV10 of a compound of Sb, Te, Hg or Tl can be too wide as well as too narrow."], "values": {"filled_shells": {"Ge 4s": {"electrons_per_atom": 1.4, "centre_eV": -8.97, "lower_mark_eV": -12.9, "upper_mark_eV": -5.2}, "Ge 4p": {"electrons_per_atom": 2.5, "centre_eV": null, "lower_mark_eV": null, "upper_mark_eV": -1.4}, "As 4s": {"electrons_per_atom": 1.7, "centre_eV": -10.25, "lower_mark_eV": -13.0, "upper_mark_eV": -3.9}, "As 4p": {"electrons_per_atom": 3.3, "centre_eV": -2.82, "lower_mark_eV": -7.6, "upper_mark_eV": -0.8}, "Te 5s": {"electrons_per_atom": 1.8, "centre_eV": -10.57, "lower_mark_eV": -12.4, "upper_mark_eV": -5.5}, "Te 5p": {"electrons_per_atom": 4.2, "centre_eV": -2.15, "lower_mark_eV": -5.5, "upper_mark_eV": -0.3}}, "shares_within_0.3_eV_of_the_valence_band_top_percent": {"Te 5p": 70, "As 4p": 22, "Ge 4p": 4, "As 4s": 2, "Ge 4s": 1, "Te 5s": 1, "the rest": 1}, "shares_within_0.3_eV_of_the_conduction_band_bottom_percent": {"As 4p": 28, "Te 5p": 27, "Ge 4s": 24, "Ge 4p": 11, "As 4s": 2, "Te 5s": 1, "the rest": 5}, "shares_of_the_highest_filled_state_percent": {"Te 5p": 72, "As 4p": 21, "Ge 4p": 3, "As 4s": 2, "Te 5s": 1, "the rest": 2}, "shares_of_the_lowest_empty_state_percent": {"Te 5p": 32, "As 4p": 25, "Ge 4s": 23, "Ge 4p": 15, "Te 5s": 1, "the rest": 5}}, "structure": {"cell": {"a": 5.294, "b": 10.399, "c": 12.845}, "sites": [["Ge", "4c", 0.25, 0, 0.2286], ["Ge", "4d", 0.7267, 0.25, 0.25], ["As", "8e", 0.0739, 0.5784, 0.853], ["Te", "8e", 0.0664, 0.668, 0.3974]], "relaxed_in": "r²SCAN+rVV10", "starting_structure": "a guess, made by putting other elements into another crystal's structure, and relaxing or resizing it with learned potentials"}, "ground_state": {"method": "r²SCAN+rVV10", "program": "our DFT code", "energy_above_hull_meV_per_atom": 13, "magnetic_order": "none"}, "notes_on_the_results": {"notes": ["Part of Ge 4p lies far down, among the s bands, which pull its lower mark down to −11.3 eV, and can pull its centre too, which comes out at −4.30 eV, so neither is given as a value."]}, "run_times": {"this_property": ["Our DFT code, r²SCAN+rVV10 single point with density of states (24 atoms, 45 k-points, 330-point k-mesh for the density of states): 95 s on 16 vCPUs (AMD EPYC)."]}}